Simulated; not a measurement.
{"formula": "BaPdPtSn2", "space_group": "P4/nmm", "property": "phonon-limited electrical resistivity", "method": {"name": "An attempt at harmonic phonons and their coupling to the electrons by linear response in r²SCAN, without spin–orbit coupling", "program": "dft", "known_error": "In our tests, several metals that have been made had an imaginary phonon in PBEsol, and of the 48 that didn't, three had one in r²SCAN."}, "structure": {"origin_choice": 2, "cell": {"a": 4.802, "c": 10.542}, "sites": [["Ba", "2c", 0.25, 0.25, 0.2467], ["Pd", "2a", 0.75, 0.25, 0], ["Pt", "2c", 0.25, 0.25, 0.6249], ["Sn", "2b", 0.75, 0.25, 0.5], ["Sn", "2c", 0.25, 0.25, 0.8823]], "relaxed_in": "r²SCAN", "starting_structure": "a guess, made by putting other elements into another crystal's structure, and relaxing or resizing it with learned potentials"}, "values": {"resistivity_300K_microohm_cm": null}, "ground_state": {"method": "r²SCAN", "program": "dft", "energy_above_hull_meV_per_atom": 0, "magnetic_order": "none"}, "notes_on_the_results": {"notes": ["No value is given. In r²SCAN it has an imaginary harmonic phonon, of 4.1i meV at Γ. The crystal may distort, or be held by its atoms' own motion, or the functional may be wrong. A mode this small can also come from too few k-points. Over the two modes of that frequency, Pd has 63% of the atoms' mean square displacement and Sn 34%. That displacement is 100% in the plane of a and b. Of the mean square motion between Pd and its nearest neighbours (Sn), 2% is along the bonds and the rest across them. Spin–orbit coupling is left out, which may matter with Pt."]}, "run_times": {"this_property": ["r²SCAN single point, 2 runs (10 atoms): 8 s (75 k-points) and 16 s (384 k-points) on 4 vCPUs (Intel Xeon).", "r²SCAN relaxation (10 atoms, 192 k-points, 6 steps): 13 s on 16 vCPUs (Intel Xeon).", "r²SCAN DFPT electron–phonon coupling with its ground state, Boltzmann resistivity and Eliashberg equations, stopped early after an imaginary phonon (10 atoms, 64 k-points, 8-point q-mesh): 82 s on 60 vCPUs (Intel Xeon).", "Together these used 87 vCPU-minutes."]}}